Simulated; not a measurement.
{"series": "Pairs of a vacancy of Zr with a defect on a site of Hf in polar Hf0.5Zr0.5O2 with its cations ordered, at the charge -4", "what_changes": "the partner", "about": "These values are gathered from the members' own records, and the series may have further members that aren't given here. A pair of members is compared in the methods that have both. The methods disagree on it if two put it in opposite orders, each by more than any stated margin, and it's otherwise too close to tell if one is within that margin. Signs are counted likewise. A percentage is null where the mean size is within the margin. Agreement between methods doesn't show that they're right.", "quantities": [{"quantity": "the relaxation volume with the Fermi level tied to the valence band's edge, in Å³", "methods_and_checks": ["Plane-wave PAW DFT, from supercells' stresses, with each method on its own lattice. Against measurements, and as a share of their mean size, HSE06 missed the volumes of 12 dopants in Si, Ge, GaAs and diamond by 20% on average, the pressure shifts of 16 levels in Si, Ge, GaAs and InP by 19%, and the traceless dipoles of 6 defects in Si and diamond by 26%, with every clear sign right. Most of those levels' shifts are largely the band's own. No other host was checked, and so no oxide or nitride."], "members": [{"member": "Ta on a site of Hf", "note": "This volume probably depends on the supercell.", "HSE06": 8.9, "DD-r²SCAN": 8.9, "r²SCAN": 8.5}, {"member": "W on a site of Hf", "note": "This volume probably depends on the supercell.", "HSE06": 7.9, "DD-r²SCAN": 8.0, "r²SCAN": 7.8}], "agreement": {"margin": 0.7, "all methods": {"on_each_member's_sign": {"agree": 2, "disagree": 0}, "on_each_pair's_order": {"agree": 0, "disagree": 0, "too_close_to_tell": 1}}, "DD-r²SCAN against HSE06": {"on_each_member's_sign": {"agree": 2, "disagree": 0}, "on_each_pair's_order": {"agree": 1, "disagree": 0}, "mean_difference": 0.05, "mean_absolute_difference_as_percent_of_the_mean_size": 0.6, "mean_absolute_difference_in_changes_between_members_as_percent_of_their_mean_size": 10.0}, "r²SCAN against HSE06": {"on_each_member's_sign": {"agree": 2, "disagree": 0}, "on_each_pair's_order": {"agree": 0, "disagree": 0, "too_close_to_tell": 1}, "mean_difference": -0.25, "mean_absolute_difference_as_percent_of_the_mean_size": 3.0, "mean_absolute_difference_in_changes_between_members_as_percent_of_their_mean_size": 30.0}}}]}